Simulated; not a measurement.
{"formula": "Hf2Rh3Sn", "space_group": "P-3m1", "property": "Bader charges", "method": {"name": "r²SCAN, with Bader's analysis of the density", "program": "our DFT code", "known_error": "In our tests on over 100 crystals, our DFT code's and VASP's mean charges of an element differed by 0.01 e in the median, and by about 0.3 e at most, in perchlorates, where our DFT code's match a calculation with all the electrons."}, "notes": ["Sites are numbered by element in the order of the structure's list, and are given only where an element's atoms differ by 0.05 e or more.", "A Bader charge is not an oxidation state: in a salt it's usually smaller, and in an alloy it also counts how the atoms share the space.", "Our own script averages the atoms' charges, and gives any maximum of the density on a bond between two like atoms of a non-metal or metalloid to those atoms.", "Electrons between the atoms, as in an electride, count as an atom's unless the density has a maximum there.", "The values leave out spin–orbit coupling."], "structure": {"cell": {"a": 4.561, "c": 5.704}, "sites": [["Hf", "2d", "1/3", "2/3", 0.1803], ["Rh", "1a", 0, 0, 0], ["Rh", "2d", "1/3", "2/3", 0.711], ["Sn", "1b", 0, 0, 0.5]], "relaxed_in": "r²SCAN", "starting_structure": "a guess, made by putting other elements into another crystal's structure, and relaxing or resizing it with learned potentials"}, "values": {"mean_charges_e": {"Hf": 1.73, "Rh": -1.2, "Sn": 0.13}, "charges_of_unlike_sites_e": {"Rh1": -1.06, "Rh2": -1.27}, "mean_basin_volumes_Å3": {"Hf": 12.7, "Rh": 19.5, "Sn": 18.9}}, "ground_state": {"method": "r²SCAN", "program": "our DFT code", "energy_above_hull_meV_per_atom": 36, "magnetic_order": "none"}, "run_times": {"this_property": ["Our DFT code, r²SCAN single point with Bader charges (6 atoms, 972 k-points): 25 s on 4 vCPUs (AMD EPYC)."]}}